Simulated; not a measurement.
{"title": "Ordered monolayers of R–COOH (R = 12,12,12-trifluorododecyl) on bare Ni(111)", "method": "Plane-wave PAW DFT in VASP 6.6.1, at 0 K with no vibrations. rev-vdW-DF2 relaxed the structures, and r²SCAN+rVV10, optB88-vdW and BEEF-vdW are single points on those. The three vdW-DFs use VASP's recommended PAW datasets at 500 eV, and r²SCAN+rVV10 harder ones at 600 eV. The single points have real-space projectors, a dipole correction and on a metal a finer mesh of k-points than the relaxations. Smearing is Gaussian, of 0.15 eV on a metal and otherwise 0.03, and energies are extrapolated to none. At each density, rigid molecules with extended chains were packed from random starts, the learned potential PET-MAD-S with D3 relaxed and varied the best of those, and DFT relaxed the lowest few. The free molecule is the lowest of up to four conformers, with its chain extended. The face is a ferromagnet, with collinear spins.", "known_errors": "This kind of calculation missed our marks against measured monolayers, each of which was compared at its measured density, or else at the one with the lowest energy per molecule. For 33 layers the change of work function was off by 0.5 to 0.6 eV (69 to 87%, by the functional), mostly too negative, which is about as poor as guessing one value. Only 8 of those were measured from a clean face, and there rev-vdW-DF2 was off by 0.4 eV (56%). The tilts of 22 were off by 23° (109%), mostly too large. The thicknesses of 13 were off by 18%, and the densities of 18 by 19%, both mostly too small. The energies are unchecked. A second, harder search of 55 random layers found a packing over 0.1 eV lower for 3 of them, by up to 0.3 eV (16%). It moved their changes of work function, which depend strongly on the packing, by about 0.14 eV (12%) on average, and by up to 1.6 eV. Finer k-points moved 16 layers' energies by at most 0.02 eV (0.3% on average). The layer is a perfect crystal with at most three molecules in its cell, on a flat face. So small a cell can space the heads unevenly, which overstates a layer's crowding. A real layer has disordered chains, domains and pinholes, and may rebuild the face, as thiolates do on Cu, Ag and Au by binding adatoms. The search started from the stated form of the head, with acidic protons free to move, so another form may be lower. No barrier to forming the layer, or to its falling apart, was calculated. The energies leave out the entropy that a gas loses on binding, and any solvent, so they don't by themselves say which density forms. ", "face": {"name": "bare Ni(111)", "made": "The slab was cut from the bulk crystal, with 4 atomic layers. The lowest 2 are held at the bulk's places. It keeps the lattice constants of r²SCAN+rVV10, and was relaxed again in each layer's own cell."}, "molecule": {"formula": "C₁₃H₂₃F₃O₂", "smiles": "OC(=O)CCCCCCCCCCCC(F)(F)F", "R": "12,12,12-trifluorododecyl"}, "equation": "R–COOH → RCOO* + ½ H₂", "notation": "* marks what is on the face, and a negative energy is downhill from the clean face and the gas. A tilt is from the face's normal, and the thickness runs from the clean face's highest atom to each molecule's highest, both other than H, and is averaged over the cell's molecules. The change of work function is that of the vacuum level over the face, against that under the slab. The change of moment is the whole cell's spin less the clean slab's, and is uncertain by about 0.2 μB, a third of a thiolate's.", "layers": [{"molecules_per_nm²": 4.81, "area_per_molecule_Å²": 20.8, "molecules_in_the_cell": 1, "k_points": "8×10, and 6×7 in r²SCAN+rVV10", "energy_of_the_equation_per_molecule_eV": {"rev-vdW-DF2": -1.76, "r²SCAN+rVV10": -2.12, "optB88-vdW": -2.33, "BEEF-vdW": -1.32}, "energy_per_area_in_rev-vdW-DF2_eV_per_nm²": -8.5, "change_of_work_function_eV": {"rev-vdW-DF2": 0.01, "r²SCAN+rVV10": 0.18, "optB88-vdW": 0.07, "BEEF-vdW": 0.24}, "change_of_moment_per_molecule_μB": {"rev-vdW-DF2": 0.2, "r²SCAN+rVV10": 0.0, "optB88-vdW": 0.2, "BEEF-vdW": 0.2}, "work_function_of_the_clean_slab_eV": {"rev-vdW-DF2": 5.36, "r²SCAN+rVV10": 5.02, "optB88-vdW": 5.39, "BEEF-vdW": 5.28}, "tilt_of_each_tail_degrees": [33], "thickness_Å": 16.8, "gauche_bonds_within_the_cell's_tails": 0, "each_molecule's_bonds_to_the_face_Å": ["O–Ni 1.94, O–Ni 1.95"], "packings_relaxed_with_the_potential": 69, "DFT's_other_packings_above_it_eV_per_molecule": [0.02, 0.03]}, {"molecules_per_nm²": 3.85, "area_per_molecule_Å²": 26.0, "molecules_in_the_cell": 1, "k_points": "7×10, and 5×8 in r²SCAN+rVV10", "energy_of_the_equation_per_molecule_eV": {"rev-vdW-DF2": -1.76, "r²SCAN+rVV10": -2.15, "optB88-vdW": -2.31, "BEEF-vdW": -1.29}, "energy_per_area_in_rev-vdW-DF2_eV_per_nm²": -6.8, "change_of_work_function_eV": {"rev-vdW-DF2": -0.56, "r²SCAN+rVV10": -0.48, "optB88-vdW": -0.51, "BEEF-vdW": -0.38}, "change_of_moment_per_molecule_μB": {"rev-vdW-DF2": 0.1, "r²SCAN+rVV10": 0.2, "optB88-vdW": 0.1, "BEEF-vdW": 0.1}, "work_function_of_the_clean_slab_eV": {"rev-vdW-DF2": 5.37, "r²SCAN+rVV10": 5.0, "optB88-vdW": 5.39, "BEEF-vdW": 5.28}, "tilt_of_each_tail_degrees": [48], "thickness_Å": 14.2, "gauche_bonds_within_the_cell's_tails": 0, "each_molecule's_bonds_to_the_face_Å": ["O–Ni 1.94, O–Ni 1.94"], "packings_relaxed_with_the_potential": 72, "DFT's_other_packings_above_it_eV_per_molecule": [0.0, 0.15]}, {"molecules_per_nm²": 3.21, "area_per_molecule_Å²": 31.2, "molecules_in_the_cell": 1, "k_points": "7×9, and 5×6 in r²SCAN+rVV10", "energy_of_the_equation_per_molecule_eV": {"rev-vdW-DF2": -1.77, "r²SCAN+rVV10": -2.1, "optB88-vdW": -2.3, "BEEF-vdW": -1.43}, "energy_per_area_in_rev-vdW-DF2_eV_per_nm²": -5.7, "change_of_work_function_eV": {"rev-vdW-DF2": -0.48, "r²SCAN+rVV10": -0.42, "optB88-vdW": -0.43, "BEEF-vdW": -0.31}, "change_of_moment_per_molecule_μB": {"rev-vdW-DF2": 0.1, "r²SCAN+rVV10": 0.2, "optB88-vdW": 0.1, "BEEF-vdW": 0.2}, "work_function_of_the_clean_slab_eV": {"rev-vdW-DF2": 5.38, "r²SCAN+rVV10": 5.02, "optB88-vdW": 5.38, "BEEF-vdW": 5.28}, "tilt_of_each_tail_degrees": [55], "thickness_Å": 12.8, "gauche_bonds_within_the_cell's_tails": 0, "each_molecule's_bonds_to_the_face_Å": ["O–Ni 1.94, O–Ni 1.95"], "packings_relaxed_with_the_potential": 80, "DFT's_other_packings_above_it_eV_per_molecule": [0.03, 0.09]}], "between_the_densities": {"molecules_per_nm²_with_the_lowest_energy_per_molecule": {"rev-vdW-DF2": 3.21, "r²SCAN+rVV10": 3.85, "optB88-vdW": 4.81, "BEEF-vdW": 3.21}, "one_density_is_within_0.05_eV_of_the_lowest_in_every_method": true, "energy_of_each_added_molecule_eV": {"from 3.21 to 3.85 per nm²": {"rev-vdW-DF2": -1.7, "r²SCAN+rVV10": -2.4, "optB88-vdW": -2.4, "BEEF-vdW": -0.6}, "from 3.85 to 4.81 per nm²": {"rev-vdW-DF2": -1.8, "r²SCAN+rVV10": -2.0, "optB88-vdW": -2.4, "BEEF-vdW": -1.4}}, "note": "An added molecule's energy is a small difference between two layers, which magnifies their errors several times."}, "structure_of_one_layer": {"molecules_per_nm²": 3.85, "cell_Å": [[-6.126, 2.122, 0.0], [0.0, -4.244, 0.0], [0.0, 0.0, 42.0]], "atoms_Å": ["Ni -1.23 -0.71 1.00 held", "Ni 0.00 -1.41 3.00 held", "Ni -4.92 0.01 5.06", "Ni -3.64 -0.71 6.96", "Ni -2.45 -2.83 1.00 held", "Ni -1.23 -3.54 3.00 held", "Ni -6.11 2.13 5.04", "Ni -4.87 1.42 7.11", "Ni -4.90 1.41 1.00 held", "Ni -3.68 0.71 3.00 held", "Ni -2.45 -0.00 4.99", "Ni -1.24 -0.71 6.98", "Ni 0.00 -2.83 1.00 held", "Ni -4.90 -1.41 3.00 held", "Ni -3.68 -2.13 5.01", "Ni -2.45 -2.83 6.98", "Ni -3.68 -0.71 1.00 held", "Ni -2.45 -1.41 3.00 held", "Ni -1.21 -2.13 5.02", "Ni -6.15 -0.71 7.13", "O -4.65 -2.55 9.01", "C -5.30 -1.63 9.62", "O -6.14 -0.84 9.06", "C -4.98 -1.41 11.07", "C -3.55 -0.87 11.23", "C -3.24 -0.56 12.70", "C -1.84 0.01 12.92", "C -1.56 0.32 14.39", "C -0.17 0.91 14.65", "C 0.08 1.23 16.12", "C 1.46 1.83 16.39", "C 1.67 2.16 17.86", "C 3.02 2.80 18.16", "C 3.17 3.10 19.66", "C 4.49 3.74 20.01", "F 4.83 4.72 19.11", "F 5.55 2.86 20.02", "F 4.47 4.33 21.24", "H -5.70 -0.70 11.50", "H -5.07 -2.37 11.61", "H -3.43 0.05 10.62", "H -2.83 -1.61 10.84", "H -3.99 0.16 13.09", "H -3.36 -1.48 13.30", "H -1.09 -0.71 12.54", "H -1.72 0.93 12.31", "H -1.69 -0.60 14.99", "H -2.33 1.03 14.77", "H -0.05 1.82 14.04", "H 0.60 0.20 14.29", "H -0.05 0.31 16.73", "H -0.70 1.94 16.47", "H 1.58 2.75 15.78", "H 2.24 1.13 16.04", "H 1.55 1.24 18.46", "H 0.87 2.83 18.21", "H 3.11 3.74 17.59", "H 3.84 2.15 17.82", "H 3.07 2.20 20.27", "H 2.38 3.80 19.98"]}, "run_times": ["rev-vdW-DF2 relaxation of a molecule in VASP, with the learned potential PET-MAD-S choosing the steps, 2 runs (41 atoms): 472 to 849 s each on 32 vCPUs (AMD EPYC).", "single points of a molecule in VASP, in rev-vdW-DF2, optB88-vdW, BEEF-vdW (41 atoms): 527 s on 32 vCPUs (AMD EPYC).", "single points of a molecule in VASP, in r²SCAN+rVV10 (41 atoms): 388 s on 32 vCPUs (Intel Xeon).", "rev-vdW-DF2 relaxation of a molecule in VASP, with the learned potential PET-MAD-S choosing the steps (2 atoms): 160 s on 8 vCPUs (AMD EPYC).", "single points of a molecule in VASP, in rev-vdW-DF2, optB88-vdW, BEEF-vdW (2 atoms): 206 s on 8 vCPUs (AMD EPYC).", "single points of a molecule in VASP, in r²SCAN+rVV10 (2 atoms): 183 s on 8 vCPUs (AMD EPYC).", "search over packings with the learned potential PET-MAD-S and D3, 3 runs (56 to 64 atoms): 321 to 405 s each on 16 vCPUs (AMD EPYC).", "rev-vdW-DF2 relaxation in VASP, with the learned potential PET-MAD-S choosing the steps, 9 runs (56 to 64 atoms): 6,802 to 23,784 s each on 32 vCPUs (AMD EPYC, Intel Xeon).", "rev-vdW-DF2 relaxation in VASP, with the learned potential PET-MAD-S choosing the steps, 8 runs (16 to 24 atoms): 1,133 to 2,509 s each on 16 vCPUs (AMD EPYC, Intel Xeon).", "single points in VASP, in rev-vdW-DF2, optB88-vdW, BEEF-vdW, with spin, 10 runs (16 to 64 atoms): 2,346 to 6,718 s each on 32 vCPUs (AMD EPYC, Intel Xeon).", "single points in VASP, in r²SCAN+rVV10, with spin, 6 runs (16 to 64 atoms): 3,014 to 14,520 s each on 32 vCPUs (AMD EPYC)."]}